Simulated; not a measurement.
{"property": "nucleation of a metal on a surface: a small cluster, flat against heaped", "metal": "Sn", "atoms": 6, "substrate": "monolayer 1T-HfS₂", "series": ["Sn clusters on monolayer 1T-HfS₂, by the number of atoms", "Clusters of 6 atoms on monolayer 1T-HfS₂, by the metal", "Clusters of 6 Sn atoms, by the substrate"], "slab": "It's one free-standing layer. Its cell has 48 atoms.", "method": "Plane-wave PAW DFT, with a dipole correction, a 2×2 k-mesh and 0.03 eV of Gaussian smearing, from which the energies are extrapolated to none. r²SCAN+rVV10 (cutoff 450 eV) chose the structures. PBEsol (420 eV) and rev-vdW-DF2 (420 eV) relaxed those again wherever they give a value, with no wider search. Each of these has its own lattice constant. HSE06+D3(BJ) (420 eV) gives single points on r²SCAN+rVV10's structures. In the DFT code each final energy had a search for lower electronic states with collinear spins, which doesn't try every magnetic order. There is no spin–orbit, zero-point or thermal term, and no vibrations were calculated. The free atom is in each method's lowest state, which needn't be the real atom's.", "search": "The learned potentials PET-MAD-S v1.6.0 and PET-OMat-S v1.0.0 (with D3) and a third one relaxed 490 random, grown and altered starts, and any that split or came within 4.3 Å of its periodic image was dropped. r²SCAN+rVV10 at 450 eV on a 1×1 k-mesh shifted off Γ began to relax 21 of their low structures, and went on with 8, of which 4 had the full settings. A potential also chose some of the relaxations' steps, but every structure here ends on DFT's own forces (at most 0.06 eV/Å, or 0.08 in the other relaxed methods).", "definitions": "A cluster is heaped if an atom sits on top of others, or stands over 1.2 Å above one and clearly further from the slab, so an upright one counts. Any other is called flat, and can be tilted, puckered or even three-dimensional. Either may be a saddle. One under which a bond of the slab has parted counts apart, as reacted. Reactions, alloying and defects weren't searched for. But for their difference, the energies are of the lower of flat and heaped, and a positive binding is a gain.", "known_errors": "This method missed our own marks against measurements. In r²SCAN+rVV10, dimers' binding on metals had a median error of 47% (0.09 eV; always guessing the measured median gives 34%), too strong in 6 of 14, with the right sign in 10 of 11 changes over 0.1 eV. Lone atoms' binding, nearly all on metals, had a median error of 26% (0.53 eV; always guessing the measured median gives 15%), too strong in 21 of 26, with the right sign in 48 of 62 changes over 0.1 eV. Whether the flat cluster of six is the lower gave the observed wetting in 50 of 59 pairs, and wrongly said 'wets' in 9 and 'does not wet' in 0, while guessing that metals alone are wetted gets 50. No nitride, silica or passivated face was among these. A search of twice the effort from another seed, on 25 random pairs of this sort, ended over 0.1 eV lower for 8 of 129 structures and as much higher for 1 (by at most 1.2 eV, or 11% of that one's binding against free atoms). It found 6 forms that the first hadn't, and missed 3. With a denser mesh (and a metal one layer thicker) or a wider sheet, the binding per atom of 12 clusters of four against free atoms moved by at most 0.09 eV (2%). Heaped less flat moved by at most 0.11 eV (10% of its mean size), but for one case whose new search missed the lowest heap, by 2.0 eV.", "doubts": ["Some of these results are doubtful; see the notes after them."], "energies_eV": {"heaped less flat, for the whole cluster (positive if flat is lower)": {"r²SCAN+rVV10": -0.64, "PBEsol": -0.31, "rev-vdW-DF2": -0.24, "HSE06+D3(BJ)": -0.39}, "binding per atom, against lone adatoms": {"r²SCAN+rVV10": 0.79, "PBEsol": 0.3, "rev-vdW-DF2": 0.45, "HSE06+D3(BJ)": 0.91}, "binding of the last atom, against a lone adatom": {"r²SCAN+rVV10": 1.56, "PBEsol": 0.82, "rev-vdW-DF2": 0.96}, "binding per atom, against free atoms": {"r²SCAN+rVV10": 2.78, "PBEsol": 2.98, "rev-vdW-DF2": 2.78, "HSE06+D3(BJ)": 2.84}, "binding against two clusters, of 4 and 2 atoms": {"r²SCAN+rVV10": 1.96, "PBEsol": 1.14, "rev-vdW-DF2": 1.32, "HSE06+D3(BJ)": 1.73}, "binding against two clusters, of 3 and 3 atoms": {"r²SCAN+rVV10": 2.74, "PBEsol": 1.7, "rev-vdW-DF2": 1.82}}, "agreement_on_the_sign": {"heaped less flat, for the whole cluster (positive if flat is lower)": "all 4 methods agree", "binding per atom, against lone adatoms": "all 4 methods agree"}, "structures_in_r²SCAN+rVV10": {"surface_cell_ang": [[14.53, 0.0], [7.27, 12.59]], "flat": {"shape": "planar", "raised_atoms": 0, "distances_between_neighbours_ang": [2.92, 2.92, 2.95, 2.96, 2.99, 3.01, 3.02, 3.08, 3.08], "each_atom's_nearest_in_the_slab_ang": ["S 3.22", "S 2.71", "S 2.82", "S 2.75", "S 2.74", "S 2.77"], "heights_over_the_clean_slab's_highest_atom_but_H_ang": [2.98, 2.6, 2.76, 2.64, 2.64, 2.63], "largest_move_of_a_slab_atom_but_H_ang": 0.23, "bader_charge_e": 1.4, "atoms'_Hirshfeld_moments_muB": [0.0, 0.0, 0.0, 0.0, 0.0, 0.0], "moment_of_the_cell_muB": 0.0, "work_function_eV": 4.39, "binding_within_the_cluster_lifted_off_and_frozen_eV": 13.74, "binding_of_that_frozen_cluster_to_the_slab_eV": 2.32, "distance_to_its_periodic_image_ang": 8.7, "atoms_from_its_middle_ang": ["Sn -0.41 0.01 0.28", "Sn 0.99 2.59 -0.11", "Sn 2.59 -0.03 0.05", "Sn 0.92 -2.61 -0.07", "Sn -2.02 2.41 -0.07", "Sn -2.06 -2.37 -0.08"], "nearest_slab_atoms_ang": ["S 1.23 3.02 -2.77", "S -2.28 3.01 -2.73", "S 1.24 -3.14 -2.75", "S -2.30 -3.14 -2.72", "S 3.02 -0.07 -2.74", "S -0.54 -0.05 -2.94"]}, "heaped": {"shape": "three-dimensional", "raised_atoms": 3, "distances_between_neighbours_ang": [2.89, 2.89, 2.89, 2.89, 2.9, 2.9, 2.9, 2.91, 3.28, 3.3, 3.32, 3.33, 3.41], "each_atom's_nearest_in_the_slab_ang": ["S 3.77", "S 3.31", "S 5.62", "S 3.52", "S 5.78", "S 5.83"], "heights_over_the_clean_slab's_highest_atom_but_H_ang": [3.24, 3.15, 5.57, 3.14, 5.47, 5.59], "largest_move_of_a_slab_atom_but_H_ang": 0.06, "bader_charge_e": 0.22, "atoms'_Hirshfeld_moments_muB": [0.0, 0.0, 0.0, 0.0, 0.0, 0.0], "moment_of_the_cell_muB": 0.0, "highest_filled_and_lowest_empty_level_on_the_mesh_from_the_vacuum_eV": [-5.27, -4.91], "binding_within_the_cluster_lifted_off_and_frozen_eV": 16.06, "binding_of_that_frozen_cluster_to_the_slab_eV": 0.63, "distance_to_its_periodic_image_ang": 10.7, "atoms_from_its_middle_ang": ["Sn -0.86 -1.87 -1.12", "Sn -0.65 1.00 -1.21", "Sn 0.65 -1.02 1.21", "Sn 1.99 -0.17 -1.22", "Sn 0.85 1.87 1.11", "Sn -1.97 0.20 1.23"], "nearest_slab_atoms_ang": ["S -0.91 1.89 -4.39", "S 0.90 -1.23 -4.40", "S -2.73 -1.24 -4.36"]}}, "states_in_HSE06+D3(BJ)": {"flat": {"moment_of_the_cell_muB": 0.5, "work_function_eV": 4.24}, "heaped": {"moment_of_the_cell_muB": 0.0, "highest_filled_and_lowest_empty_level_on_the_mesh_from_the_vacuum_eV": [-5.4, -4.81]}, "clean slab": {"band_edges_from_the_vacuum_on_a_3x3_mesh_through_Gamma_eV": [-7.02, -4.89]}, "D3's_part_of_heaped_less_flat_which_can_jump_with_coordination_eV": 1.0}, "lone_adatom": {"binding_against_the_free_atom_eV": {"r²SCAN+rVV10": 1.99, "PBEsol": 2.68, "rev-vdW-DF2": 2.33, "HSE06+D3(BJ)": 1.93}, "in_r²SCAN+rVV10": {"each_atom's_nearest_in_the_slab_ang": ["S 2.61, S 2.61, S 2.62"], "heights_over_the_clean_slab's_highest_atom_but_H_ang": [1.59], "largest_move_of_a_slab_atom_but_H_ang": 0.32, "bader_charge_e": 1.1, "atoms'_Hirshfeld_moments_muB": [0.0], "moment_of_the_cell_muB": 0.0, "work_function_eV": 4.52}}, "free_atom's_unpaired_electrons": {"r²SCAN+rVV10": 2.0, "PBEsol": 2.0, "rev-vdW-DF2": 2.0, "HSE06+D3(BJ)": 2.0}, "clean_slab_in_r²SCAN+rVV10": {"band_edges_from_the_vacuum_on_a_3x3_mesh_through_Gamma_eV": [-6.71, -5.08]}, "other_runs": "Those of the lone adatom, the clean slab and the other references are in this pair's record of two atoms, and each smaller cluster's in its own.", "notes_on_the_results": {"doubts": ["The program questioned the state or energy of the lone adatom in HSE06+D3(BJ) (excitonic_instability), the flat cluster in HSE06+D3(BJ) (excitonic_instability), the free atom in PBEsol (fractionally_occupied_shell) and the free atom in rev-vdW-DF2 (fractionally_occupied_shell)."]}, "run_times": ["relaxations with a learned potential, and not DFT, 5 runs (54 atoms): 1 to 29 s each on one shared H100.", "search for a cluster's structures on the learned potential PET-MAD-S v1.6.0 (54 atoms): 251 s on 8 vCPUs (AMD EPYC).", "search for a cluster's structures on the learned potential PET-OMat-S v1.0.0 (54 atoms): 225 s on 8 vCPUs (AMD EPYC).", "r²SCAN+rVV10 points of a first look at a cluster, in the DFT code, 11 runs (54 atoms): 11 to 16 s each on one H100.", "r²SCAN+rVV10 points of a first look at a cluster (first steps chosen on PET-OMat-S v1.0.0, corrected to them), in the DFT code, 6 runs (54 atoms): 16 to 18 s each on one H100.", "r²SCAN+rVV10 points of a first look at a cluster (first steps chosen on PET-MAD-S v1.6.0, corrected to them), in the DFT code, 4 runs (54 atoms): 19 s each on one H100.", "r²SCAN+rVV10 points that relax a cluster (first steps chosen on PET-MAD-S v1.6.0, corrected to them), in the DFT code (54 atoms): 21 s on one H100.", "r²SCAN+rVV10 points that relax a cluster (first steps chosen on PET-OMat-S v1.0.0, corrected to them), in the DFT code, 3 runs (54 atoms): 13 s each on one H100.", "r²SCAN+rVV10 points that relax a cluster, in the DFT code (54 atoms): 9 s on one H100.", "r²SCAN+rVV10 points that relax a cluster, with the search for lower states (first steps chosen on PET-OMat-S v1.0.0, corrected to them), in the DFT code, 2 runs (54 atoms): 35 to 46 s each on one H100.", "r²SCAN+rVV10 points that relax a cluster, with the search for lower states, in the DFT code, 2 runs (54 atoms): 22 to 24 s each on one H100.", "PBEsol points that relax a cluster, with the search for lower states (first steps chosen on PET-OMat-S v1.0.0, corrected to them), in the DFT code (54 atoms): 23 s on one H100.", "rev-vdW-DF2 points that relax a cluster, with the search for lower states (first steps chosen on PET-OMat-S v1.0.0, corrected to them), in the DFT code (54 atoms): 28 s on one H100.", "HSE06+D3(BJ) single point of a cluster on its slab, with the search for lower states, in the DFT code, 2 runs (54 atoms): 40 to 112 s each on one H100.", "r²SCAN+rVV10 single points of a cluster lifted off its slab, with the search for lower states, in the DFT code, 2 runs (6 atoms): 10 s each on one H100.", "PBEsol points that relax a cluster, with the search for lower states, in the DFT code (54 atoms): 18 s on one H100.", "rev-vdW-DF2 points that relax a cluster, with the search for lower states, in the DFT code (54 atoms): 19 s on one H100."]}